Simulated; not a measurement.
{"series": "Thermal ALD on Co(0001) with O2 and then H2", "what_changes": "the metal's precursor", "about": "These values are gathered from the members' own records, and the series may have further members that aren't given here. A pair of members is compared in the methods that have both. The methods disagree on it if two put it in opposite orders, each by more than any stated margin, and it's otherwise too close to tell if one is within that margin. Signs are counted likewise. A percentage is null where the mean size is within the margin. Agreement between methods doesn't show that they're right.", "quantities": [{"quantity": "the lowest temperature at which the film grows, limited or not, in K", "methods_and_checks": ["Our own mean-field simulations of thermal ALD on one face of the film, every 25 °C from 50 to 650 °C, with rate constants from plane-wave DFT: rev-vdW-DF2's structures and vibrations, and each functional's single points. Doses are 10 Pa of the precursor for 2 s and 100 Pa of each co-reactant for 10 s. optB88-vdW is close kin to rev-vdW-DF2, and RPBE has no dispersion, which can give a molecule a false barrier to landing. The model has only the film's own surface and buries free carbon only where a quantity says so, so it can miss the decomposition that ends a real window. It assumes that by-products never return, so that an uphill cycle can run, that a dose of Si or B limits itself, and that just one layer of a compound film can react in a cycle, and mixes freely. It also assumes that H and a co-reactant's own species don't crowd the precursor's, though in DFT's layers they do. Many windows rest on that, so a note gives rev-vdW-DF2's value with shared crowding where it differs. Each cycle has its own list of steps, whose choice can change a carbon-bearing precursor's growth hundreds of times, and decide whether there is any. A full layer can jam, since a step's products need their whole size in it, which can give a false lack of growth. Growth can be very sensitive to those sizes: making one residue 7% smaller cut one cycle's a hundredfold, and giving fragments that differ only in H their own sizes, in place of one, moved some onsets by over 200 K, in several functionals alike. Growth counts as the film's where it's near its composition, the precursor doesn't go on depositing with its residues, and no one foreign solid stays favoured, with over one atom a nm² of its foreign elements on the face, through all the doses (in unlimited growth, the precursor's) of the last cycle, or of most of the last ones where they swing. One usually is after some dose, so a real film may be impure. Growth doesn't count as self-limited where a longer dose of the precursor, or of a co-reactant with Al or Zn, was found to raise the deposit steeply, to several layers. All four functionals put every checked deposition from a halide, a carbonyl or RuO4 too far uphill, by about half of its enthalpy's mean size, so a lack of growth, or etching, may be false even where they agree. This model missed our pass mark against published processes (70% of each outcome right, and temperatures within 50 K, better than guessing their median and 75% in order). So did an earlier version, whose cases guided its changes. It ran at its own doses, on flat faces, and is fitted to no case, but wasn't built blind to any. Growth counted, self-limited or not, at any temperature that the paper tried, unless one foreign solid stayed favoured. The figures are rev-vdW-DF2's. Its new cases are too few for a pass. Of 6 processes that grew the metal, it grew it in 3, but all of those are just old cases with one more dose. In 6 that grew an oxide or a nitride, it grew no metal, but nothing else either. For 7 precursors, its temperatures of decomposition were a mean 219 K from the published ones (42% of the absolute temperature; +162 K with its sign), or 120 K (23%; +40 K) if their carbon can become graphite, against 85 K for guessing their median. Many of the published ones are only upper bounds, and one is disputed. On the old cases, which are no test of the changes, it grew the metal in 19 of the 24 that did (RPBE in 4, and rev-vdW-DF2 in 2 if every adsorbate crowds every other), and wrongly in 3 of the 11 that didn't. It was off by 78 K (16%; +58 K) in 18 lowest reported temperatures of growth, against 47 K for guessing, and by 267 K (50%; +255 K) in 8 of decomposition, or 126 K (24%; +37 K) with graphite, against 86 K. Temperatures outside 50 to 650 °C count as those ends, and without graphite 9 of the 15 precursors didn't decompose below 650 °C. Most of the processes that grew the metal burn the ligands of Ru, Rh or Ir, and none confirms the model's growth from a chloride, or of a silicide or an aluminide. The model also missed our pass mark on published processes for Co, Cu, Ni, Pt, W and four nitrides, with no silicide or aluminide among them. They were listed beforehand, but the model was then changed after runs on closely related cycles, and a few weren't calculated. In rev-vdW-DF2 it grew the metal in 13 of 15 that did (7 if every adsorbate crowds every other, and 4 in RPBE), though two of those were only a Cu precursor's own decomposition. The count stayed at 13 until more of nitrogen's steps were added, which made it 14, but that came after these results had been seen, so the gain is no test. It grew the metal in just 2 of 12 more that had been set aside as poorer tests. It grew a conducting nitride in 2 of 10 that did, and only from 450 °C. Of 28 that gave an oxide, another nitride or nothing, it wrongly grew the conductor in 11 (4 with that crowding), and nothing in 14. With O₂ or O₃ as the only co-reactant, all 12 processes of Co, Cu, Ni and W really gave oxides, but it gave the metal in 7. It was off by a mean 122 K (23% of the absolute temperature; +89 K with its sign) in 11 lowest reported temperatures of growth, most of all on the nitrides, against 79 K for guessing their median. In 11 temperatures of decomposition, many only bounds and none on Cu or Ni, it was off by 264 K (51%; +264 K), or 135 K (26%; +84 K) with graphite, against 66 K. Those figures count as 650 °C the 2 that didn't grow below that, and the 7 that didn't decompose (1 with graphite)."], "members": [{"member": "Co(CH2CHCH2)(CO)3", "note": "With shared crowding, 548 K. The cycles already deposit from 348 K in r²SCAN+rVV10 (solid C), and only the favouring of that solid keeps this from counting. How much of it would form wasn't calculated. The model keeps such atoms on top, for another dose to remove, so a real film may be less pure, or that solid. With no Hubbard U, rev-vdW-DF2 forms CoO from its elements with a static energy of -1.58 eV, 32% less in size than r²SCAN+rVV10's -2.33, so it may miss an oxide. The precursor's carbon has no sink in the model's main runs, so any that stays shuts the face, and limits the growth by assumption. A lack of deposition by the precursor alone, or a window's upper end, is therefore no sign that it's stable. In the other limit, if its carbon can also become graphite with no barrier, which may be too easy, the precursor alone first goes on depositing at 100 °C in rev-vdW-DF2. Only bare C atoms and chains become graphite, so any other fragments can jam the face, and delay that by over 100 K. CoO leaves as fast as its vapour pressure in the model allows at 650 °C in RPBE. That rate is an upper bound, and the pressure can be several powers of ten off, so any etching, onset or end of growth there is unsure. Near or below the simulated amounts of C*, DFT's layers rebuild the face or react, so their saturation is unsure, and a real face may go on reacting.", "rev-vdW-DF2": 348.0, "r²SCAN+rVV10": 373.0, "optB88-vdW": 373.0, "RPBE": 398.0}, {"member": "Co(CO)3(NO)", "note": "With shared crowding, 923 K. The cycles already deposit from 448 K in optB88-vdW (solid CoN), and only the favouring of that solid keeps this from counting. How much of it would form wasn't calculated. At 225 °C rev-vdW-DF2 favours solid CoN (which is unstable to its elements at 300 °C, and so stands for an impure film) after Co(CO)3(NO), by 0.22 eV an atom; and Co3O4 after O2, by 0.78 eV an atom. The model keeps such atoms on top, for another dose to remove, so a real film may be less pure, or that solid. With no Hubbard U, rev-vdW-DF2 forms CoO from its elements with a static energy of -1.58 eV, 32% less in size than r²SCAN+rVV10's -2.33, so it may miss an oxide. At 300 to 400 °C in RPBE the deposit rises in step with the precursor's dose, though the precursor alone deposits almost nothing. That run has only the shared steps, and may crowd the precursor's own O, N or Si differently, so either result may be false. The precursor's carbon has no sink in the model's main runs, so any that stays shuts the face, and limits the growth by assumption. A lack of deposition by the precursor alone, or a window's upper end, is therefore no sign that it's stable. In the other limit, if its carbon can also become graphite with no barrier, which may be too easy, the precursor alone first goes on depositing at 225 °C in rev-vdW-DF2. Only bare C atoms and chains become graphite, so any other fragments can jam the face, and delay that by over 100 K. CoO leaves as fast as its vapour pressure in the model allows at 650 °C in RPBE. That rate is an upper bound, and the pressure can be several powers of ten off, so any etching, onset or end of growth there is unsure.", "rev-vdW-DF2": 448.0, "r²SCAN+rVV10": 348.0, "RPBE": 448.0}, {"member": "Co(EtCp)2", "note": "None up to 923 K in RPBE. With shared crowding, 573 K. The cycles already deposit from 398 K in rev-vdW-DF2 (solid C), 423 K in r²SCAN+rVV10 (solid C) and 423 K in optB88-vdW (solid C), and only the favouring of that solid keeps this from counting. How much of it would form wasn't calculated. The model keeps such atoms on top, for another dose to remove, so a real film may be less pure, or that solid. With no Hubbard U, rev-vdW-DF2 forms CoO from its elements with a static energy of -1.58 eV, 32% less in size than r²SCAN+rVV10's -2.33, so it may miss an oxide. The precursor's carbon has no sink in the model's main runs, so any that stays shuts the face, and limits the growth by assumption. A lack of deposition by the precursor alone, or a window's upper end, is therefore no sign that it's stable. In the other limit, if its carbon can also become graphite with no barrier, which may be too easy, the precursor alone first goes on depositing at 200 °C in rev-vdW-DF2. Only bare C atoms and chains become graphite, so any other fragments can jam the face, and delay that by over 100 K. CoO leaves as fast as its vapour pressure in the model allows at 650 °C in RPBE. That rate is an upper bound, and the pressure can be several powers of ten off, so any etching, onset or end of growth there is unsure. Near or below the simulated amounts of C*, DFT's layers rebuild the face or react, so their saturation is unsure, and a real face may go on reacting.", "rev-vdW-DF2": 423.0, "r²SCAN+rVV10": 448.0, "optB88-vdW": 448.0}, {"member": "Co(Me-amd)2", "note": "None up to 923 K in RPBE. With shared crowding, 573 K. At 325 °C rev-vdW-DF2 favours solid C after Co(Me-amd)2, by 0.78 eV an atom; and Co3O4 after O2, by 0.71 eV an atom. The model keeps such atoms on top, for another dose to remove, so a real film may be less pure, or that solid. Its outcome depends on steps whose tops weren't found. With no Hubbard U, rev-vdW-DF2 forms CoO from its elements with a static energy of -1.58 eV, 32% less in size than r²SCAN+rVV10's -2.33, so it may miss an oxide. The precursor's carbon has no sink in the model's main runs, so any that stays shuts the face, and limits the growth by assumption. A lack of deposition by the precursor alone, or a window's upper end, is therefore no sign that it's stable. Only bare C atoms and chains become graphite, so any other fragments can jam the face, and delay that by over 100 K. CoO leaves as fast as its vapour pressure in the model allows at 650 °C in RPBE. That rate is an upper bound, and the pressure can be several powers of ten off, so any etching, onset or end of growth there is unsure. Each functional takes free Co(Me-amd)2 at its own lowest spin, with 1 unpaired electron in rev-vdW-DF2, but 3 in r²SCAN+rVV10. On the face they all began from rev-vdW-DF2's spin, so one that favours another may bind it too weakly, by up to several tenths of an eV. Near or below the simulated amounts of C*, DFT's layers rebuild the face or react, so their saturation is unsure, and a real face may go on reacting.", "rev-vdW-DF2": 523.0, "r²SCAN+rVV10": 498.0, "optB88-vdW": 498.0}, {"member": "Co(acac)2", "note": "None up to 923 K in RPBE. With shared crowding, 548 K. The model keeps such atoms on top, for another dose to remove, so a real film may be less pure, or that solid. With no Hubbard U, rev-vdW-DF2 forms CoO from its elements with a static energy of -1.58 eV, 32% less in size than r²SCAN+rVV10's -2.33, so it may miss an oxide. The precursor's carbon has no sink in the model's main runs, so any that stays shuts the face, and limits the growth by assumption. A lack of deposition by the precursor alone, or a window's upper end, is therefore no sign that it's stable. In the other limit, if its carbon can also become graphite with no barrier, which may be too easy, the precursor alone first goes on depositing at 150 °C in rev-vdW-DF2. Only bare C atoms and chains become graphite, so any other fragments can jam the face, and delay that by over 100 K. CoO leaves as fast as its vapour pressure in the model allows at 650 °C in RPBE. That rate is an upper bound, and the pressure can be several powers of ten off, so any etching, onset or end of growth there is unsure. Each functional takes free Co(acac)2 at its own lowest spin, with 1 unpaired electron in rev-vdW-DF2, but 3 in r²SCAN+rVV10. On the face they all began from rev-vdW-DF2's spin, so one that favours another may bind it too weakly, by up to several tenths of an eV. Near or below the simulated amounts of C*, DFT's layers rebuild the face or react, so their saturation is unsure, and a real face may go on reacting.", "rev-vdW-DF2": 398.0, "r²SCAN+rVV10": 423.0, "optB88-vdW": 423.0}, {"member": "Co(acac)3", "note": "None up to 923 K in RPBE. With shared crowding, 548 K. The model keeps such atoms on top, for another dose to remove, so a real film may be less pure, or that solid. With no Hubbard U, rev-vdW-DF2 forms CoO from its elements with a static energy of -1.58 eV, 32% less in size than r²SCAN+rVV10's -2.33, so it may miss an oxide. As the precursor lands, a ligand already lets go of much of its hold on the metal, so its binding includes that, and its first barriers aren't those of the whole molecule. Whether a search finds such a form is partly chance, and can make similar precursors' binding differ by over 2 eV. The precursor's carbon has no sink in the model's main runs, so any that stays shuts the face, and limits the growth by assumption. A lack of deposition by the precursor alone, or a window's upper end, is therefore no sign that it's stable. In the other limit, if its carbon can also become graphite with no barrier, which may be too easy, the precursor alone first goes on depositing at 175 °C in rev-vdW-DF2. Only bare C atoms and chains become graphite, so any other fragments can jam the face, and delay that by over 100 K. CoO leaves as fast as its vapour pressure in the model allows at 650 °C in RPBE. That rate is an upper bound, and the pressure can be several powers of ten off, so any etching, onset or end of growth there is unsure. Near or below the simulated amounts of C*, DFT's layers rebuild the face or react, so their saturation is unsure, and a real face may go on reacting.", "rev-vdW-DF2": 398.0, "r²SCAN+rVV10": 423.0, "optB88-vdW": 423.0}, {"member": "Co(iPr-amd)2", "note": "None up to 923 K in RPBE. With shared crowding, 548 K. The cycles already deposit from 423 K in r²SCAN+rVV10 (solid C), and only the favouring of that solid keeps this from counting. How much of it would form wasn't calculated. At 375 °C rev-vdW-DF2 favours solid C after Co(iPr-amd)2, by 0.70 eV an atom; and Co3O4 after O2, by 0.67 eV an atom. The model keeps such atoms on top, for another dose to remove, so a real film may be less pure, or that solid. With no Hubbard U, rev-vdW-DF2 forms CoO from its elements with a static energy of -1.58 eV, 32% less in size than r²SCAN+rVV10's -2.33, so it may miss an oxide. As the precursor lands, a ligand already lets go of much of its hold on the metal, so its binding includes that, and its first barriers aren't those of the whole molecule. Whether a search finds such a form is partly chance, and can make similar precursors' binding differ by over 2 eV. The precursor's carbon has no sink in the model's main runs, so any that stays shuts the face, and limits the growth by assumption. A lack of deposition by the precursor alone, or a window's upper end, is therefore no sign that it's stable. In the other limit, if its carbon can also become graphite with no barrier, which may be too easy, the precursor alone first goes on depositing at 375 °C in rev-vdW-DF2. Only bare C atoms and chains become graphite, so any other fragments can jam the face, and delay that by over 100 K. CoO leaves as fast as its vapour pressure in the model allows at 650 °C in RPBE. That rate is an upper bound, and the pressure can be several powers of ten off, so any etching, onset or end of growth there is unsure. Each functional takes free Co(iPr-amd)2 at its own lowest spin, with 1 unpaired electron in rev-vdW-DF2, but 3 in r²SCAN+rVV10 and 3 in RPBE. On the face they all began from rev-vdW-DF2's spin, so one that favours another may bind it too weakly, by up to several tenths of an eV. Near or below the simulated amounts of C*, DFT's layers rebuild the face or react, so their saturation is unsure, and a real face may go on reacting.", "rev-vdW-DF2": 598.0, "optB88-vdW": 573.0}, {"member": "Co(tmeda)Cl2", "note": "With shared crowding, 548 K. How much of it would form wasn't calculated. At 325 °C rev-vdW-DF2 favours solid Co3O4 after O2, by 0.71 eV an atom. The model keeps such atoms on top, for another dose to remove, so a real film may be less pure, or that solid. With no Hubbard U, rev-vdW-DF2 forms CoO from its elements with a static energy of -1.58 eV, 32% less in size than r²SCAN+rVV10's -2.33, so it may miss an oxide. The precursor's carbon has no sink in the model's main runs, so any that stays shuts the face, and limits the growth by assumption. A lack of deposition by the precursor alone, or a window's upper end, is therefore no sign that it's stable. In the other limit, if its carbon can also become graphite with no barrier, which may be too easy, the precursor alone still stops up to 650 °C in rev-vdW-DF2. Other residues, or fragments that don't reach bare C, can still shut the face, so that is no sign of stability either. CoO leaves as fast as its vapour pressure in the model allows at 650 °C in RPBE. That rate is an upper bound, and the pressure can be several powers of ten off, so any etching, onset or end of growth there is unsure.", "rev-vdW-DF2": 498.0, "r²SCAN+rVV10": 523.0, "optB88-vdW": 498.0, "RPBE": 548.0}, {"member": "Co2(CO)8", "note": "Perhaps lower in rev-vdW-DF2, r²SCAN+rVV10, optB88-vdW and RPBE. With shared crowding, 548 K. At 50 °C rev-vdW-DF2 favours solid Co3O4 after O2, by 0.91 eV an atom; and Co3O4 after H2, by 0.75 eV an atom. The model keeps such atoms on top, for another dose to remove, so a real film may be less pure, or that solid. With no Hubbard U, rev-vdW-DF2 forms CoO from its elements with a static energy of -1.58 eV, 32% less in size than r²SCAN+rVV10's -2.33, so it may miss an oxide. The precursor's carbon has no sink in the model's main runs, so any that stays shuts the face, and limits the growth by assumption. A lack of deposition by the precursor alone, or a window's upper end, is therefore no sign that it's stable. In the other limit, if its carbon can also become graphite with no barrier, which may be too easy, the precursor alone first goes on depositing at 50 °C in rev-vdW-DF2. Only bare C atoms and chains become graphite, so any other fragments can jam the face, and delay that by over 100 K. CoO leaves as fast as its vapour pressure in the model allows at 650 °C in RPBE. That rate is an upper bound, and the pressure can be several powers of ten off, so any etching, onset or end of growth there is unsure.", "rev-vdW-DF2": 323.0, "r²SCAN+rVV10": 323.0, "optB88-vdW": 323.0, "RPBE": 323.0}, {"member": "CoCl2", "note": "With shared crowding, 548 K. The cycles already deposit from 323 K in r²SCAN+rVV10 (solid Co3O4) and 398 K in optB88-vdW (solid Co3O4), and only the favouring of that solid keeps this from counting. How much of it would form wasn't calculated. At 225 °C rev-vdW-DF2 favours solid CoCl2 after CoCl2, by 0.03 eV an atom; and Co3O4 after O2, by 0.78 eV an atom. The model keeps such atoms on top, for another dose to remove, so a real film may be less pure, or that solid. For this halide the functionals may err downhill. rev-vdW-DF2's enthalpy of 1/2 [CoCl2]2(g) → Co(s) + Cl2(g) at 25 °C is 0.99 eV, 40% under ωB97M-V's 1.66 (which uses the metal's measured sublimation), and optB88-vdW's is near it. So their growth, above all by the precursor alone, may be false or begin too cold. With no Hubbard U, rev-vdW-DF2 forms CoO from its elements with a static energy of -1.58 eV, 32% less in size than r²SCAN+rVV10's -2.33, so it may miss an oxide. CoO leaves as fast as its vapour pressure in the model allows at 650 °C in RPBE. That rate is an upper bound, and the pressure can be several powers of ten off, so any etching, onset or end of growth there is unsure. In rev-vdW-DF2 CoCl2's dose is over 10,000 times its vapour pressure at 50 to 225 °C, so it would probably just condense there. The model doesn't let it, so any growth there may be false.", "rev-vdW-DF2": 373.0, "r²SCAN+rVV10": 373.0, "optB88-vdW": 423.0, "RPBE": 398.0}, {"member": "CoCp(CO)2", "note": "With shared crowding, 573 K. How much of it would form wasn't calculated. At 300 °C rev-vdW-DF2 favours solid C after CoCp(CO)2, by 1.13 eV an atom; and Co3O4 after O2, by 0.73 eV an atom. The model keeps such atoms on top, for another dose to remove, so a real film may be less pure, or that solid. With no Hubbard U, rev-vdW-DF2 forms CoO from its elements with a static energy of -1.58 eV, 32% less in size than r²SCAN+rVV10's -2.33, so it may miss an oxide. The precursor's carbon has no sink in the model's main runs, so any that stays shuts the face, and limits the growth by assumption. A lack of deposition by the precursor alone, or a window's upper end, is therefore no sign that it's stable. In the other limit, if its carbon can also become graphite with no barrier, which may be too easy, the precursor alone first goes on depositing at 225 °C in rev-vdW-DF2. Only bare C atoms and chains become graphite, so any other fragments can jam the face, and delay that by over 100 K. CoO leaves as fast as its vapour pressure in the model allows at 650 °C in RPBE. That rate is an upper bound, and the pressure can be several powers of ten off, so any etching, onset or end of growth there is unsure. At 175 °C in rev-vdW-DF2; 200 °C in r²SCAN+rVV10 the cycles don't settle, but swing, and their mean is given. Such swings need the model's uniform layer, and may not be real.", "r²SCAN+rVV10": 423.0, "optB88-vdW": 498.0, "RPBE": 548.0}, {"member": "CoCp2", "note": "None up to 923 K in RPBE. With shared crowding, 573 K. How much of it would form wasn't calculated. At 300 °C rev-vdW-DF2 favours solid C after CoCp2, by 0.90 eV an atom; and Co3O4 after O2, by 0.73 eV an atom. The model keeps such atoms on top, for another dose to remove, so a real film may be less pure, or that solid. With no Hubbard U, rev-vdW-DF2 forms CoO from its elements with a static energy of -1.58 eV, 32% less in size than r²SCAN+rVV10's -2.33, so it may miss an oxide. The precursor's carbon has no sink in the model's main runs, so any that stays shuts the face, and limits the growth by assumption. A lack of deposition by the precursor alone, or a window's upper end, is therefore no sign that it's stable. In the other limit, if its carbon can also become graphite with no barrier, which may be too easy, the precursor alone first goes on depositing at 200 °C in rev-vdW-DF2. Only bare C atoms and chains become graphite, so any other fragments can jam the face, and delay that by over 100 K. CoO leaves as fast as its vapour pressure in the model allows at 650 °C in RPBE. That rate is an upper bound, and the pressure can be several powers of ten off, so any etching, onset or end of growth there is unsure. At 150 °C in rev-vdW-DF2; 175 °C in optB88-vdW the cycles don't settle, but swing, and their mean is given. Such swings need the model's uniform layer, and may not be real.", "r²SCAN+rVV10": 423.0, "optB88-vdW": 498.0}, {"member": "CoH(PF3)4", "note": "None up to 923 K in rev-vdW-DF2, optB88-vdW and RPBE. The cycles already deposit from 448 K in rev-vdW-DF2 (solid Co2P) and 373 K in optB88-vdW (solid Co3O4), and only the favouring of that solid keeps this from counting. How much of it would form wasn't calculated. With no Hubbard U, rev-vdW-DF2 forms CoO from its elements with a static energy of -1.58 eV, 32% less in size than r²SCAN+rVV10's -2.33, so it may miss an oxide. CoO leaves as fast as its vapour pressure in the model allows at 650 °C in RPBE. That rate is an upper bound, and the pressure can be several powers of ten off, so any etching, onset or end of growth there is unsure. Growth counts as self-limited at 500 to 600 °C in rev-vdW-DF2, though it's unlimited at a lower temperature. Only thresholds tell the two apart, so it may still rise in step with the dose. ", "r²SCAN+rVV10": 448.0}]}, {"quantity": "the lowest temperature at which the precursor by itself goes on depositing its metal, or a carbide, nitride, oxide or phosphide of it, in K", "methods_and_checks": ["Our own mean-field simulations of thermal ALD on one face of the film, every 25 °C from 50 to 650 °C, with rate constants from plane-wave DFT: rev-vdW-DF2's structures and vibrations, and each functional's single points. Doses are 10 Pa of the precursor for 2 s and 100 Pa of each co-reactant for 10 s. optB88-vdW is close kin to rev-vdW-DF2, and RPBE has no dispersion, which can give a molecule a false barrier to landing. The model has only the film's own surface and buries free carbon only where a quantity says so, so it can miss the decomposition that ends a real window. It assumes that by-products never return, so that an uphill cycle can run, that a dose of Si or B limits itself, and that just one layer of a compound film can react in a cycle, and mixes freely. It also assumes that H and a co-reactant's own species don't crowd the precursor's, though in DFT's layers they do. Many windows rest on that, so a note gives rev-vdW-DF2's value with shared crowding where it differs. Each cycle has its own list of steps, whose choice can change a carbon-bearing precursor's growth hundreds of times, and decide whether there is any. A full layer can jam, since a step's products need their whole size in it, which can give a false lack of growth. Growth can be very sensitive to those sizes: making one residue 7% smaller cut one cycle's a hundredfold, and giving fragments that differ only in H their own sizes, in place of one, moved some onsets by over 200 K, in several functionals alike. Growth counts as the film's where it's near its composition, the precursor doesn't go on depositing with its residues, and no one foreign solid stays favoured, with over one atom a nm² of its foreign elements on the face, through all the doses (in unlimited growth, the precursor's) of the last cycle, or of most of the last ones where they swing. One usually is after some dose, so a real film may be impure. Growth doesn't count as self-limited where a longer dose of the precursor, or of a co-reactant with Al or Zn, was found to raise the deposit steeply, to several layers. All four functionals put every checked deposition from a halide, a carbonyl or RuO4 too far uphill, by about half of its enthalpy's mean size, so a lack of growth, or etching, may be false even where they agree. This model missed our pass mark against published processes (70% of each outcome right, and temperatures within 50 K, better than guessing their median and 75% in order). So did an earlier version, whose cases guided its changes. It ran at its own doses, on flat faces, and is fitted to no case, but wasn't built blind to any. Growth counted, self-limited or not, at any temperature that the paper tried, unless one foreign solid stayed favoured. The figures are rev-vdW-DF2's. Its new cases are too few for a pass. Of 6 processes that grew the metal, it grew it in 3, but all of those are just old cases with one more dose. In 6 that grew an oxide or a nitride, it grew no metal, but nothing else either. For 7 precursors, its temperatures of decomposition were a mean 219 K from the published ones (42% of the absolute temperature; +162 K with its sign), or 120 K (23%; +40 K) if their carbon can become graphite, against 85 K for guessing their median. Many of the published ones are only upper bounds, and one is disputed. On the old cases, which are no test of the changes, it grew the metal in 19 of the 24 that did (RPBE in 4, and rev-vdW-DF2 in 2 if every adsorbate crowds every other), and wrongly in 3 of the 11 that didn't. It was off by 78 K (16%; +58 K) in 18 lowest reported temperatures of growth, against 47 K for guessing, and by 267 K (50%; +255 K) in 8 of decomposition, or 126 K (24%; +37 K) with graphite, against 86 K. Temperatures outside 50 to 650 °C count as those ends, and without graphite 9 of the 15 precursors didn't decompose below 650 °C. Most of the processes that grew the metal burn the ligands of Ru, Rh or Ir, and none confirms the model's growth from a chloride, or of a silicide or an aluminide. The model also missed our pass mark on published processes for Co, Cu, Ni, Pt, W and four nitrides, with no silicide or aluminide among them. They were listed beforehand, but the model was then changed after runs on closely related cycles, and a few weren't calculated. In rev-vdW-DF2 it grew the metal in 13 of 15 that did (7 if every adsorbate crowds every other, and 4 in RPBE), though two of those were only a Cu precursor's own decomposition. The count stayed at 13 until more of nitrogen's steps were added, which made it 14, but that came after these results had been seen, so the gain is no test. It grew the metal in just 2 of 12 more that had been set aside as poorer tests. It grew a conducting nitride in 2 of 10 that did, and only from 450 °C. Of 28 that gave an oxide, another nitride or nothing, it wrongly grew the conductor in 11 (4 with that crowding), and nothing in 14. With O₂ or O₃ as the only co-reactant, all 12 processes of Co, Cu, Ni and W really gave oxides, but it gave the metal in 7. It was off by a mean 122 K (23% of the absolute temperature; +89 K with its sign) in 11 lowest reported temperatures of growth, most of all on the nitrides, against 79 K for guessing their median. In 11 temperatures of decomposition, many only bounds and none on Cu or Ni, it was off by 264 K (51%; +264 K), or 135 K (26%; +84 K) with graphite, against 66 K. Those figures count as 650 °C the 2 that didn't grow below that, and the 7 that didn't decompose (1 with graphite)."], "members": [{"member": "Co(CH2CHCH2)(CO)3", "note": "No temperature can be given in rev-vdW-DF2, optB88-vdW and RPBE. With shared crowding, 748 K. With no Hubbard U, rev-vdW-DF2 forms CoO from its elements with a static energy of -1.58 eV, 32% less in size than r²SCAN+rVV10's -2.33, so it may miss an oxide. The precursor's carbon has no sink in the model's main runs, so any that stays shuts the face, and limits the growth by assumption. A lack of deposition by the precursor alone, or a window's upper end, is therefore no sign that it's stable. In the other limit, if its carbon can also become graphite with no barrier, which may be too easy, the precursor alone first goes on depositing at 100 °C in rev-vdW-DF2. Only bare C atoms and chains become graphite, so any other fragments can jam the face, and delay that by over 100 K. Near or below the simulated amounts of C*, DFT's layers rebuild the face or react, so their saturation is unsure, and a real face may go on reacting."}, {"member": "Co(CO)3(NO)", "note": "No temperature can be given in RPBE. With no Hubbard U, rev-vdW-DF2 forms CoO from its elements with a static energy of -1.58 eV, 32% less in size than r²SCAN+rVV10's -2.33, so it may miss an oxide. At 300 to 400 °C in RPBE the deposit rises in step with the precursor's dose, though the precursor alone deposits almost nothing. That run has only the shared steps, and may crowd the precursor's own O, N or Si differently, so either result may be false. The precursor's carbon has no sink in the model's main runs, so any that stays shuts the face, and limits the growth by assumption. A lack of deposition by the precursor alone, or a window's upper end, is therefore no sign that it's stable. In the other limit, if its carbon can also become graphite with no barrier, which may be too easy, the precursor alone first goes on depositing at 225 °C in rev-vdW-DF2. Only bare C atoms and chains become graphite, so any other fragments can jam the face, and delay that by over 100 K.", "rev-vdW-DF2": 498.0, "r²SCAN+rVV10": 448.0, "optB88-vdW": 498.0}, {"member": "Co(EtCp)2", "note": "No temperature can be given in rev-vdW-DF2, r²SCAN+rVV10, optB88-vdW and RPBE. The precursor's carbon has no sink in the model's main runs, so any that stays shuts the face, and limits the growth by assumption. A lack of deposition by the precursor alone, or a window's upper end, is therefore no sign that it's stable. In the other limit, if its carbon can also become graphite with no barrier, which may be too easy, the precursor alone first goes on depositing at 200 °C in rev-vdW-DF2. Only bare C atoms and chains become graphite, so any other fragments can jam the face, and delay that by over 100 K. Near or below the simulated amounts of C*, DFT's layers rebuild the face or react, so their saturation is unsure, and a real face may go on reacting."}, {"member": "Co(Me-amd)2", "note": "No temperature can be given in rev-vdW-DF2, r²SCAN+rVV10, optB88-vdW and RPBE. Its outcome depends on steps whose tops weren't found. The precursor's carbon has no sink in the model's main runs, so any that stays shuts the face, and limits the growth by assumption. A lack of deposition by the precursor alone, or a window's upper end, is therefore no sign that it's stable. Only bare C atoms and chains become graphite, so any other fragments can jam the face, and delay that by over 100 K. Each functional takes free Co(Me-amd)2 at its own lowest spin, with 1 unpaired electron in rev-vdW-DF2, but 3 in r²SCAN+rVV10. On the face they all began from rev-vdW-DF2's spin, so one that favours another may bind it too weakly, by up to several tenths of an eV. Near or below the simulated amounts of C*, DFT's layers rebuild the face or react, so their saturation is unsure, and a real face may go on reacting."}, {"member": "Co(acac)2", "note": "No temperature can be given in rev-vdW-DF2, r²SCAN+rVV10, optB88-vdW and RPBE. With no Hubbard U, rev-vdW-DF2 forms CoO from its elements with a static energy of -1.58 eV, 32% less in size than r²SCAN+rVV10's -2.33, so it may miss an oxide. The precursor's carbon has no sink in the model's main runs, so any that stays shuts the face, and limits the growth by assumption. A lack of deposition by the precursor alone, or a window's upper end, is therefore no sign that it's stable. In the other limit, if its carbon can also become graphite with no barrier, which may be too easy, the precursor alone first goes on depositing at 150 °C in rev-vdW-DF2. Only bare C atoms and chains become graphite, so any other fragments can jam the face, and delay that by over 100 K. Each functional takes free Co(acac)2 at its own lowest spin, with 1 unpaired electron in rev-vdW-DF2, but 3 in r²SCAN+rVV10. On the face they all began from rev-vdW-DF2's spin, so one that favours another may bind it too weakly, by up to several tenths of an eV. Near or below the simulated amounts of C*, DFT's layers rebuild the face or react, so their saturation is unsure, and a real face may go on reacting."}, {"member": "Co(acac)3", "note": "No temperature can be given in rev-vdW-DF2, r²SCAN+rVV10, optB88-vdW and RPBE. With no Hubbard U, rev-vdW-DF2 forms CoO from its elements with a static energy of -1.58 eV, 32% less in size than r²SCAN+rVV10's -2.33, so it may miss an oxide. As the precursor lands, a ligand already lets go of much of its hold on the metal, so its binding includes that, and its first barriers aren't those of the whole molecule. Whether a search finds such a form is partly chance, and can make similar precursors' binding differ by over 2 eV. The precursor's carbon has no sink in the model's main runs, so any that stays shuts the face, and limits the growth by assumption. A lack of deposition by the precursor alone, or a window's upper end, is therefore no sign that it's stable. In the other limit, if its carbon can also become graphite with no barrier, which may be too easy, the precursor alone first goes on depositing at 175 °C in rev-vdW-DF2. Only bare C atoms and chains become graphite, so any other fragments can jam the face, and delay that by over 100 K. Near or below the simulated amounts of C*, DFT's layers rebuild the face or react, so their saturation is unsure, and a real face may go on reacting."}, {"member": "Co(iPr-amd)2", "note": "No temperature can be given in rev-vdW-DF2, r²SCAN+rVV10, optB88-vdW and RPBE. As the precursor lands, a ligand already lets go of much of its hold on the metal, so its binding includes that, and its first barriers aren't those of the whole molecule. Whether a search finds such a form is partly chance, and can make similar precursors' binding differ by over 2 eV. The precursor's carbon has no sink in the model's main runs, so any that stays shuts the face, and limits the growth by assumption. A lack of deposition by the precursor alone, or a window's upper end, is therefore no sign that it's stable. In the other limit, if its carbon can also become graphite with no barrier, which may be too easy, the precursor alone first goes on depositing at 375 °C in rev-vdW-DF2. Only bare C atoms and chains become graphite, so any other fragments can jam the face, and delay that by over 100 K. Each functional takes free Co(iPr-amd)2 at its own lowest spin, with 1 unpaired electron in rev-vdW-DF2, but 3 in r²SCAN+rVV10 and 3 in RPBE. On the face they all began from rev-vdW-DF2's spin, so one that favours another may bind it too weakly, by up to several tenths of an eV. Near or below the simulated amounts of C*, DFT's layers rebuild the face or react, so their saturation is unsure, and a real face may go on reacting."}, {"member": "Co(tmeda)Cl2", "note": "No temperature can be given in rev-vdW-DF2, r²SCAN+rVV10, optB88-vdW and RPBE. The precursor's carbon has no sink in the model's main runs, so any that stays shuts the face, and limits the growth by assumption. A lack of deposition by the precursor alone, or a window's upper end, is therefore no sign that it's stable. In the other limit, if its carbon can also become graphite with no barrier, which may be too easy, the precursor alone still stops up to 650 °C in rev-vdW-DF2. Other residues, or fragments that don't reach bare C, can still shut the face, so that is no sign of stability either."}, {"member": "Co2(CO)8", "note": "Perhaps lower in rev-vdW-DF2, r²SCAN+rVV10, optB88-vdW and RPBE. With no Hubbard U, rev-vdW-DF2 forms CoO from its elements with a static energy of -1.58 eV, 32% less in size than r²SCAN+rVV10's -2.33, so it may miss an oxide. The precursor's carbon has no sink in the model's main runs, so any that stays shuts the face, and limits the growth by assumption. A lack of deposition by the precursor alone, or a window's upper end, is therefore no sign that it's stable. In the other limit, if its carbon can also become graphite with no barrier, which may be too easy, the precursor alone first goes on depositing at 50 °C in rev-vdW-DF2. Only bare C atoms and chains become graphite, so any other fragments can jam the face, and delay that by over 100 K.", "rev-vdW-DF2": 323.0, "r²SCAN+rVV10": 323.0, "optB88-vdW": 323.0, "RPBE": 323.0}, {"member": "CoCl2", "note": "None up to 923 K in r²SCAN+rVV10 and RPBE. For this halide the functionals may err downhill. rev-vdW-DF2's enthalpy of 1/2 [CoCl2]2(g) → Co(s) + Cl2(g) at 25 °C is 0.99 eV, 40% under ωB97M-V's 1.66 (which uses the metal's measured sublimation), and optB88-vdW's is near it. So their growth, above all by the precursor alone, may be false or begin too cold. In rev-vdW-DF2 CoCl2's dose is over 10,000 times its vapour pressure at 50 to 225 °C, so it would probably just condense there. The model doesn't let it, so any growth there may be false.", "rev-vdW-DF2": 573.0, "optB88-vdW": 623.0}, {"member": "CoCp(CO)2", "note": "No temperature can be given in rev-vdW-DF2, r²SCAN+rVV10, optB88-vdW and RPBE. With no Hubbard U, rev-vdW-DF2 forms CoO from its elements with a static energy of -1.58 eV, 32% less in size than r²SCAN+rVV10's -2.33, so it may miss an oxide. The precursor's carbon has no sink in the model's main runs, so any that stays shuts the face, and limits the growth by assumption. A lack of deposition by the precursor alone, or a window's upper end, is therefore no sign that it's stable. In the other limit, if its carbon can also become graphite with no barrier, which may be too easy, the precursor alone first goes on depositing at 225 °C in rev-vdW-DF2. Only bare C atoms and chains become graphite, so any other fragments can jam the face, and delay that by over 100 K."}, {"member": "CoCp2", "note": "No temperature can be given in rev-vdW-DF2, r²SCAN+rVV10, optB88-vdW and RPBE. The precursor's carbon has no sink in the model's main runs, so any that stays shuts the face, and limits the growth by assumption. A lack of deposition by the precursor alone, or a window's upper end, is therefore no sign that it's stable. In the other limit, if its carbon can also become graphite with no barrier, which may be too easy, the precursor alone first goes on depositing at 200 °C in rev-vdW-DF2. Only bare C atoms and chains become graphite, so any other fragments can jam the face, and delay that by over 100 K."}, {"member": "CoH(PF3)4", "note": "None up to 923 K in RPBE. Perhaps lower in optB88-vdW.", "rev-vdW-DF2": 348.0, "r²SCAN+rVV10": 573.0, "optB88-vdW": 323.0}]}, {"quantity": "the lowest temperature at which one dose of the precursor by itself leaves a C atom a nm² in broken ligands, in K", "methods_and_checks": ["Our own mean-field simulations of thermal ALD on one face of the film, every 25 °C from 50 to 650 °C, with rate constants from plane-wave DFT: rev-vdW-DF2's structures and vibrations, and each functional's single points. Doses are 10 Pa of the precursor for 2 s and 100 Pa of each co-reactant for 10 s. optB88-vdW is close kin to rev-vdW-DF2, and RPBE has no dispersion, which can give a molecule a false barrier to landing. The model has only the film's own surface and buries free carbon only where a quantity says so, so it can miss the decomposition that ends a real window. It assumes that by-products never return, so that an uphill cycle can run, that a dose of Si or B limits itself, and that just one layer of a compound film can react in a cycle, and mixes freely. It also assumes that H and a co-reactant's own species don't crowd the precursor's, though in DFT's layers they do. Many windows rest on that, so a note gives rev-vdW-DF2's value with shared crowding where it differs. Each cycle has its own list of steps, whose choice can change a carbon-bearing precursor's growth hundreds of times, and decide whether there is any. A full layer can jam, since a step's products need their whole size in it, which can give a false lack of growth. Growth can be very sensitive to those sizes: making one residue 7% smaller cut one cycle's a hundredfold, and giving fragments that differ only in H their own sizes, in place of one, moved some onsets by over 200 K, in several functionals alike. Growth counts as the film's where it's near its composition, the precursor doesn't go on depositing with its residues, and no one foreign solid stays favoured, with over one atom a nm² of its foreign elements on the face, through all the doses (in unlimited growth, the precursor's) of the last cycle, or of most of the last ones where they swing. One usually is after some dose, so a real film may be impure. Growth doesn't count as self-limited where a longer dose of the precursor, or of a co-reactant with Al or Zn, was found to raise the deposit steeply, to several layers. All four functionals put every checked deposition from a halide, a carbonyl or RuO4 too far uphill, by about half of its enthalpy's mean size, so a lack of growth, or etching, may be false even where they agree. This model missed our pass mark against published processes (70% of each outcome right, and temperatures within 50 K, better than guessing their median and 75% in order). So did an earlier version, whose cases guided its changes. It ran at its own doses, on flat faces, and is fitted to no case, but wasn't built blind to any. Growth counted, self-limited or not, at any temperature that the paper tried, unless one foreign solid stayed favoured. The figures are rev-vdW-DF2's. Its new cases are too few for a pass. Of 6 processes that grew the metal, it grew it in 3, but all of those are just old cases with one more dose. In 6 that grew an oxide or a nitride, it grew no metal, but nothing else either. For 7 precursors, its temperatures of decomposition were a mean 219 K from the published ones (42% of the absolute temperature; +162 K with its sign), or 120 K (23%; +40 K) if their carbon can become graphite, against 85 K for guessing their median. Many of the published ones are only upper bounds, and one is disputed. On the old cases, which are no test of the changes, it grew the metal in 19 of the 24 that did (RPBE in 4, and rev-vdW-DF2 in 2 if every adsorbate crowds every other), and wrongly in 3 of the 11 that didn't. It was off by 78 K (16%; +58 K) in 18 lowest reported temperatures of growth, against 47 K for guessing, and by 267 K (50%; +255 K) in 8 of decomposition, or 126 K (24%; +37 K) with graphite, against 86 K. Temperatures outside 50 to 650 °C count as those ends, and without graphite 9 of the 15 precursors didn't decompose below 650 °C. Most of the processes that grew the metal burn the ligands of Ru, Rh or Ir, and none confirms the model's growth from a chloride, or of a silicide or an aluminide. The model also missed our pass mark on published processes for Co, Cu, Ni, Pt, W and four nitrides, with no silicide or aluminide among them. They were listed beforehand, but the model was then changed after runs on closely related cycles, and a few weren't calculated. In rev-vdW-DF2 it grew the metal in 13 of 15 that did (7 if every adsorbate crowds every other, and 4 in RPBE), though two of those were only a Cu precursor's own decomposition. The count stayed at 13 until more of nitrogen's steps were added, which made it 14, but that came after these results had been seen, so the gain is no test. It grew the metal in just 2 of 12 more that had been set aside as poorer tests. It grew a conducting nitride in 2 of 10 that did, and only from 450 °C. Of 28 that gave an oxide, another nitride or nothing, it wrongly grew the conductor in 11 (4 with that crowding), and nothing in 14. With O₂ or O₃ as the only co-reactant, all 12 processes of Co, Cu, Ni and W really gave oxides, but it gave the metal in 7. It was off by a mean 122 K (23% of the absolute temperature; +89 K with its sign) in 11 lowest reported temperatures of growth, most of all on the nitrides, against 79 K for guessing their median. In 11 temperatures of decomposition, many only bounds and none on Cu or Ni, it was off by 264 K (51%; +264 K), or 135 K (26%; +84 K) with graphite, against 66 K. Those figures count as 650 °C the 2 that didn't grow below that, and the 7 that didn't decompose (1 with graphite)."], "members": [{"member": "Co(CH2CHCH2)(CO)3", "note": "Perhaps lower in rev-vdW-DF2, r²SCAN+rVV10, optB88-vdW and RPBE. With no Hubbard U, rev-vdW-DF2 forms CoO from its elements with a static energy of -1.58 eV, 32% less in size than r²SCAN+rVV10's -2.33, so it may miss an oxide. The precursor's carbon has no sink in the model's main runs, so any that stays shuts the face, and limits the growth by assumption. A lack of deposition by the precursor alone, or a window's upper end, is therefore no sign that it's stable. In the other limit, if its carbon can also become graphite with no barrier, which may be too easy, the precursor alone first goes on depositing at 100 °C in rev-vdW-DF2. Only bare C atoms and chains become graphite, so any other fragments can jam the face, and delay that by over 100 K. Near or below the simulated amounts of C*, DFT's layers rebuild the face or react, so their saturation is unsure, and a real face may go on reacting.", "rev-vdW-DF2": 323.0, "r²SCAN+rVV10": 323.0, "optB88-vdW": 323.0, "RPBE": 323.0}, {"member": "Co(CO)3(NO)", "note": "None up to 923 K in rev-vdW-DF2, r²SCAN+rVV10, optB88-vdW and RPBE. In optB88-vdW it may lie at a temperature above 673 K whose equations couldn't be integrated. With no Hubbard U, rev-vdW-DF2 forms CoO from its elements with a static energy of -1.58 eV, 32% less in size than r²SCAN+rVV10's -2.33, so it may miss an oxide. At 300 to 400 °C in RPBE the deposit rises in step with the precursor's dose, though the precursor alone deposits almost nothing. That run has only the shared steps, and may crowd the precursor's own O, N or Si differently, so either result may be false. The precursor's carbon has no sink in the model's main runs, so any that stays shuts the face, and limits the growth by assumption. A lack of deposition by the precursor alone, or a window's upper end, is therefore no sign that it's stable. In the other limit, if its carbon can also become graphite with no barrier, which may be too easy, the precursor alone first goes on depositing at 225 °C in rev-vdW-DF2. Only bare C atoms and chains become graphite, so any other fragments can jam the face, and delay that by over 100 K."}, {"member": "Co(EtCp)2", "note": "None up to 923 K in RPBE. Perhaps lower in rev-vdW-DF2, r²SCAN+rVV10 and optB88-vdW. The precursor's carbon has no sink in the model's main runs, so any that stays shuts the face, and limits the growth by assumption. A lack of deposition by the precursor alone, or a window's upper end, is therefore no sign that it's stable. In the other limit, if its carbon can also become graphite with no barrier, which may be too easy, the precursor alone first goes on depositing at 200 °C in rev-vdW-DF2. Only bare C atoms and chains become graphite, so any other fragments can jam the face, and delay that by over 100 K. Near or below the simulated amounts of C*, DFT's layers rebuild the face or react, so their saturation is unsure, and a real face may go on reacting.", "rev-vdW-DF2": 323.0, "r²SCAN+rVV10": 323.0, "optB88-vdW": 323.0}, {"member": "Co(Me-amd)2", "note": "None up to 923 K in RPBE. Perhaps lower in rev-vdW-DF2, r²SCAN+rVV10 and optB88-vdW. Its outcome depends on steps whose tops weren't found. The precursor's carbon has no sink in the model's main runs, so any that stays shuts the face, and limits the growth by assumption. A lack of deposition by the precursor alone, or a window's upper end, is therefore no sign that it's stable. Only bare C atoms and chains become graphite, so any other fragments can jam the face, and delay that by over 100 K. Each functional takes free Co(Me-amd)2 at its own lowest spin, with 1 unpaired electron in rev-vdW-DF2, but 3 in r²SCAN+rVV10. On the face they all began from rev-vdW-DF2's spin, so one that favours another may bind it too weakly, by up to several tenths of an eV. Near or below the simulated amounts of C*, DFT's layers rebuild the face or react, so their saturation is unsure, and a real face may go on reacting.", "rev-vdW-DF2": 323.0, "r²SCAN+rVV10": 323.0, "optB88-vdW": 323.0}, {"member": "Co(acac)2", "note": "None up to 923 K in RPBE. Perhaps lower in rev-vdW-DF2, r²SCAN+rVV10 and optB88-vdW. With no Hubbard U, rev-vdW-DF2 forms CoO from its elements with a static energy of -1.58 eV, 32% less in size than r²SCAN+rVV10's -2.33, so it may miss an oxide. The precursor's carbon has no sink in the model's main runs, so any that stays shuts the face, and limits the growth by assumption. A lack of deposition by the precursor alone, or a window's upper end, is therefore no sign that it's stable. In the other limit, if its carbon can also become graphite with no barrier, which may be too easy, the precursor alone first goes on depositing at 150 °C in rev-vdW-DF2. Only bare C atoms and chains become graphite, so any other fragments can jam the face, and delay that by over 100 K. Each functional takes free Co(acac)2 at its own lowest spin, with 1 unpaired electron in rev-vdW-DF2, but 3 in r²SCAN+rVV10. On the face they all began from rev-vdW-DF2's spin, so one that favours another may bind it too weakly, by up to several tenths of an eV. Near or below the simulated amounts of C*, DFT's layers rebuild the face or react, so their saturation is unsure, and a real face may go on reacting.", "rev-vdW-DF2": 323.0, "r²SCAN+rVV10": 323.0, "optB88-vdW": 323.0}, {"member": "Co(acac)3", "note": "None up to 923 K in RPBE. Perhaps lower in rev-vdW-DF2, r²SCAN+rVV10 and optB88-vdW. With no Hubbard U, rev-vdW-DF2 forms CoO from its elements with a static energy of -1.58 eV, 32% less in size than r²SCAN+rVV10's -2.33, so it may miss an oxide. As the precursor lands, a ligand already lets go of much of its hold on the metal, so its binding includes that, and its first barriers aren't those of the whole molecule. Whether a search finds such a form is partly chance, and can make similar precursors' binding differ by over 2 eV. The precursor's carbon has no sink in the model's main runs, so any that stays shuts the face, and limits the growth by assumption. A lack of deposition by the precursor alone, or a window's upper end, is therefore no sign that it's stable. In the other limit, if its carbon can also become graphite with no barrier, which may be too easy, the precursor alone first goes on depositing at 175 °C in rev-vdW-DF2. Only bare C atoms and chains become graphite, so any other fragments can jam the face, and delay that by over 100 K. Near or below the simulated amounts of C*, DFT's layers rebuild the face or react, so their saturation is unsure, and a real face may go on reacting.", "rev-vdW-DF2": 323.0, "r²SCAN+rVV10": 323.0, "optB88-vdW": 323.0}, {"member": "Co(iPr-amd)2", "note": "None up to 923 K in RPBE. Perhaps lower in rev-vdW-DF2, r²SCAN+rVV10 and optB88-vdW. As the precursor lands, a ligand already lets go of much of its hold on the metal, so its binding includes that, and its first barriers aren't those of the whole molecule. Whether a search finds such a form is partly chance, and can make similar precursors' binding differ by over 2 eV. The precursor's carbon has no sink in the model's main runs, so any that stays shuts the face, and limits the growth by assumption. A lack of deposition by the precursor alone, or a window's upper end, is therefore no sign that it's stable. In the other limit, if its carbon can also become graphite with no barrier, which may be too easy, the precursor alone first goes on depositing at 375 °C in rev-vdW-DF2. Only bare C atoms and chains become graphite, so any other fragments can jam the face, and delay that by over 100 K. Each functional takes free Co(iPr-amd)2 at its own lowest spin, with 1 unpaired electron in rev-vdW-DF2, but 3 in r²SCAN+rVV10 and 3 in RPBE. On the face they all began from rev-vdW-DF2's spin, so one that favours another may bind it too weakly, by up to several tenths of an eV. Near or below the simulated amounts of C*, DFT's layers rebuild the face or react, so their saturation is unsure, and a real face may go on reacting.", "rev-vdW-DF2": 323.0, "r²SCAN+rVV10": 323.0, "optB88-vdW": 323.0}, {"member": "Co(tmeda)Cl2", "note": "None up to 923 K in RPBE. The precursor's carbon has no sink in the model's main runs, so any that stays shuts the face, and limits the growth by assumption. A lack of deposition by the precursor alone, or a window's upper end, is therefore no sign that it's stable. In the other limit, if its carbon can also become graphite with no barrier, which may be too easy, the precursor alone still stops up to 650 °C in rev-vdW-DF2. Other residues, or fragments that don't reach bare C, can still shut the face, so that is no sign of stability either.", "r²SCAN+rVV10": 498.0}, {"member": "Co2(CO)8", "note": "None up to 923 K in rev-vdW-DF2, r²SCAN+rVV10, optB88-vdW and RPBE. With no Hubbard U, rev-vdW-DF2 forms CoO from its elements with a static energy of -1.58 eV, 32% less in size than r²SCAN+rVV10's -2.33, so it may miss an oxide. The precursor's carbon has no sink in the model's main runs, so any that stays shuts the face, and limits the growth by assumption. A lack of deposition by the precursor alone, or a window's upper end, is therefore no sign that it's stable. In the other limit, if its carbon can also become graphite with no barrier, which may be too easy, the precursor alone first goes on depositing at 50 °C in rev-vdW-DF2. Only bare C atoms and chains become graphite, so any other fragments can jam the face, and delay that by over 100 K."}, {"member": "CoCp(CO)2", "note": "Perhaps lower in rev-vdW-DF2, r²SCAN+rVV10 and optB88-vdW. With no Hubbard U, rev-vdW-DF2 forms CoO from its elements with a static energy of -1.58 eV, 32% less in size than r²SCAN+rVV10's -2.33, so it may miss an oxide. The precursor's carbon has no sink in the model's main runs, so any that stays shuts the face, and limits the growth by assumption. A lack of deposition by the precursor alone, or a window's upper end, is therefore no sign that it's stable. In the other limit, if its carbon can also become graphite with no barrier, which may be too easy, the precursor alone first goes on depositing at 225 °C in rev-vdW-DF2. Only bare C atoms and chains become graphite, so any other fragments can jam the face, and delay that by over 100 K.", "rev-vdW-DF2": 323.0, "r²SCAN+rVV10": 323.0, "optB88-vdW": 323.0, "RPBE": 423.0}, {"member": "CoCp2", "note": "None up to 923 K in RPBE. Perhaps lower in rev-vdW-DF2, r²SCAN+rVV10 and optB88-vdW. The precursor's carbon has no sink in the model's main runs, so any that stays shuts the face, and limits the growth by assumption. A lack of deposition by the precursor alone, or a window's upper end, is therefore no sign that it's stable. In the other limit, if its carbon can also become graphite with no barrier, which may be too easy, the precursor alone first goes on depositing at 200 °C in rev-vdW-DF2. Only bare C atoms and chains become graphite, so any other fragments can jam the face, and delay that by over 100 K.", "rev-vdW-DF2": 323.0, "r²SCAN+rVV10": 323.0, "optB88-vdW": 323.0}]}, {"quantity": "the lowest temperature at which the precursor by itself goes on depositing if its carbon can also become graphite with no barrier, in K", "methods_and_checks": ["Our own mean-field simulations of thermal ALD on one face of the film, every 25 °C from 50 to 650 °C, with rate constants from plane-wave DFT: rev-vdW-DF2's structures and vibrations, and each functional's single points. Doses are 10 Pa of the precursor for 2 s and 100 Pa of each co-reactant for 10 s. optB88-vdW is close kin to rev-vdW-DF2, and RPBE has no dispersion, which can give a molecule a false barrier to landing. The model has only the film's own surface and buries free carbon only where a quantity says so, so it can miss the decomposition that ends a real window. It assumes that by-products never return, so that an uphill cycle can run, that a dose of Si or B limits itself, and that just one layer of a compound film can react in a cycle, and mixes freely. It also assumes that H and a co-reactant's own species don't crowd the precursor's, though in DFT's layers they do. Many windows rest on that, so a note gives rev-vdW-DF2's value with shared crowding where it differs. Each cycle has its own list of steps, whose choice can change a carbon-bearing precursor's growth hundreds of times, and decide whether there is any. A full layer can jam, since a step's products need their whole size in it, which can give a false lack of growth. Growth can be very sensitive to those sizes: making one residue 7% smaller cut one cycle's a hundredfold, and giving fragments that differ only in H their own sizes, in place of one, moved some onsets by over 200 K, in several functionals alike. Growth counts as the film's where it's near its composition, the precursor doesn't go on depositing with its residues, and no one foreign solid stays favoured, with over one atom a nm² of its foreign elements on the face, through all the doses (in unlimited growth, the precursor's) of the last cycle, or of most of the last ones where they swing. One usually is after some dose, so a real film may be impure. Growth doesn't count as self-limited where a longer dose of the precursor, or of a co-reactant with Al or Zn, was found to raise the deposit steeply, to several layers. All four functionals put every checked deposition from a halide, a carbonyl or RuO4 too far uphill, by about half of its enthalpy's mean size, so a lack of growth, or etching, may be false even where they agree. This model missed our pass mark against published processes (70% of each outcome right, and temperatures within 50 K, better than guessing their median and 75% in order). So did an earlier version, whose cases guided its changes. It ran at its own doses, on flat faces, and is fitted to no case, but wasn't built blind to any. Growth counted, self-limited or not, at any temperature that the paper tried, unless one foreign solid stayed favoured. The figures are rev-vdW-DF2's. Its new cases are too few for a pass. Of 6 processes that grew the metal, it grew it in 3, but all of those are just old cases with one more dose. In 6 that grew an oxide or a nitride, it grew no metal, but nothing else either. For 7 precursors, its temperatures of decomposition were a mean 219 K from the published ones (42% of the absolute temperature; +162 K with its sign), or 120 K (23%; +40 K) if their carbon can become graphite, against 85 K for guessing their median. Many of the published ones are only upper bounds, and one is disputed. On the old cases, which are no test of the changes, it grew the metal in 19 of the 24 that did (RPBE in 4, and rev-vdW-DF2 in 2 if every adsorbate crowds every other), and wrongly in 3 of the 11 that didn't. It was off by 78 K (16%; +58 K) in 18 lowest reported temperatures of growth, against 47 K for guessing, and by 267 K (50%; +255 K) in 8 of decomposition, or 126 K (24%; +37 K) with graphite, against 86 K. Temperatures outside 50 to 650 °C count as those ends, and without graphite 9 of the 15 precursors didn't decompose below 650 °C. Most of the processes that grew the metal burn the ligands of Ru, Rh or Ir, and none confirms the model's growth from a chloride, or of a silicide or an aluminide. The model also missed our pass mark on published processes for Co, Cu, Ni, Pt, W and four nitrides, with no silicide or aluminide among them. They were listed beforehand, but the model was then changed after runs on closely related cycles, and a few weren't calculated. In rev-vdW-DF2 it grew the metal in 13 of 15 that did (7 if every adsorbate crowds every other, and 4 in RPBE), though two of those were only a Cu precursor's own decomposition. The count stayed at 13 until more of nitrogen's steps were added, which made it 14, but that came after these results had been seen, so the gain is no test. It grew the metal in just 2 of 12 more that had been set aside as poorer tests. It grew a conducting nitride in 2 of 10 that did, and only from 450 °C. Of 28 that gave an oxide, another nitride or nothing, it wrongly grew the conductor in 11 (4 with that crowding), and nothing in 14. With O₂ or O₃ as the only co-reactant, all 12 processes of Co, Cu, Ni and W really gave oxides, but it gave the metal in 7. It was off by a mean 122 K (23% of the absolute temperature; +89 K with its sign) in 11 lowest reported temperatures of growth, most of all on the nitrides, against 79 K for guessing their median. In 11 temperatures of decomposition, many only bounds and none on Cu or Ni, it was off by 264 K (51%; +264 K), or 135 K (26%; +84 K) with graphite, against 66 K. Those figures count as 650 °C the 2 that didn't grow below that, and the 7 that didn't decompose (1 with graphite)."], "members": [{"member": "Co(CH2CHCH2)(CO)3", "note": "With shared crowding, 423 K. With no Hubbard U, rev-vdW-DF2 forms CoO from its elements with a static energy of -1.58 eV, 32% less in size than r²SCAN+rVV10's -2.33, so it may miss an oxide. The precursor's carbon has no sink in the model's main runs, so any that stays shuts the face, and limits the growth by assumption. A lack of deposition by the precursor alone, or a window's upper end, is therefore no sign that it's stable. In the other limit, if its carbon can also become graphite with no barrier, which may be too easy, the precursor alone first goes on depositing at 100 °C in rev-vdW-DF2. Only bare C atoms and chains become graphite, so any other fragments can jam the face, and delay that by over 100 K. Near or below the simulated amounts of C*, DFT's layers rebuild the face or react, so their saturation is unsure, and a real face may go on reacting.", "rev-vdW-DF2": 373.0, "r²SCAN+rVV10": 423.0, "optB88-vdW": 398.0, "RPBE": 423.0}, {"member": "Co(CO)3(NO)", "note": "No temperature can be given in RPBE. With no Hubbard U, rev-vdW-DF2 forms CoO from its elements with a static energy of -1.58 eV, 32% less in size than r²SCAN+rVV10's -2.33, so it may miss an oxide. At 300 to 400 °C in RPBE the deposit rises in step with the precursor's dose, though the precursor alone deposits almost nothing. That run has only the shared steps, and may crowd the precursor's own O, N or Si differently, so either result may be false. The precursor's carbon has no sink in the model's main runs, so any that stays shuts the face, and limits the growth by assumption. A lack of deposition by the precursor alone, or a window's upper end, is therefore no sign that it's stable. In the other limit, if its carbon can also become graphite with no barrier, which may be too easy, the precursor alone first goes on depositing at 225 °C in rev-vdW-DF2. Only bare C atoms and chains become graphite, so any other fragments can jam the face, and delay that by over 100 K.", "rev-vdW-DF2": 498.0, "r²SCAN+rVV10": 448.0, "optB88-vdW": 498.0}, {"member": "Co(EtCp)2", "note": "No temperature can be given in RPBE. With shared crowding, 498 K. The precursor's carbon has no sink in the model's main runs, so any that stays shuts the face, and limits the growth by assumption. A lack of deposition by the precursor alone, or a window's upper end, is therefore no sign that it's stable. In the other limit, if its carbon can also become graphite with no barrier, which may be too easy, the precursor alone first goes on depositing at 200 °C in rev-vdW-DF2. Only bare C atoms and chains become graphite, so any other fragments can jam the face, and delay that by over 100 K. Near or below the simulated amounts of C*, DFT's layers rebuild the face or react, so their saturation is unsure, and a real face may go on reacting."}, {"member": "Co(Me-amd)2", "note": "No temperature can be given in RPBE. Its outcome depends on steps whose tops weren't found. The precursor's carbon has no sink in the model's main runs, so any that stays shuts the face, and limits the growth by assumption. A lack of deposition by the precursor alone, or a window's upper end, is therefore no sign that it's stable. Only bare C atoms and chains become graphite, so any other fragments can jam the face, and delay that by over 100 K. Each functional takes free Co(Me-amd)2 at its own lowest spin, with 1 unpaired electron in rev-vdW-DF2, but 3 in r²SCAN+rVV10. On the face they all began from rev-vdW-DF2's spin, so one that favours another may bind it too weakly, by up to several tenths of an eV. Near or below the simulated amounts of C*, DFT's layers rebuild the face or react, so their saturation is unsure, and a real face may go on reacting.", "rev-vdW-DF2": 523.0, "r²SCAN+rVV10": 573.0, "optB88-vdW": 548.0}, {"member": "Co(acac)2", "note": "No temperature can be given in RPBE. With no Hubbard U, rev-vdW-DF2 forms CoO from its elements with a static energy of -1.58 eV, 32% less in size than r²SCAN+rVV10's -2.33, so it may miss an oxide. The precursor's carbon has no sink in the model's main runs, so any that stays shuts the face, and limits the growth by assumption. A lack of deposition by the precursor alone, or a window's upper end, is therefore no sign that it's stable. In the other limit, if its carbon can also become graphite with no barrier, which may be too easy, the precursor alone first goes on depositing at 150 °C in rev-vdW-DF2. Only bare C atoms and chains become graphite, so any other fragments can jam the face, and delay that by over 100 K. Each functional takes free Co(acac)2 at its own lowest spin, with 1 unpaired electron in rev-vdW-DF2, but 3 in r²SCAN+rVV10. On the face they all began from rev-vdW-DF2's spin, so one that favours another may bind it too weakly, by up to several tenths of an eV. Near or below the simulated amounts of C*, DFT's layers rebuild the face or react, so their saturation is unsure, and a real face may go on reacting.", "rev-vdW-DF2": 423.0, "optB88-vdW": 423.0}, {"member": "Co(acac)3", "note": "No temperature can be given in RPBE. With no Hubbard U, rev-vdW-DF2 forms CoO from its elements with a static energy of -1.58 eV, 32% less in size than r²SCAN+rVV10's -2.33, so it may miss an oxide. As the precursor lands, a ligand already lets go of much of its hold on the metal, so its binding includes that, and its first barriers aren't those of the whole molecule. Whether a search finds such a form is partly chance, and can make similar precursors' binding differ by over 2 eV. The precursor's carbon has no sink in the model's main runs, so any that stays shuts the face, and limits the growth by assumption. A lack of deposition by the precursor alone, or a window's upper end, is therefore no sign that it's stable. In the other limit, if its carbon can also become graphite with no barrier, which may be too easy, the precursor alone first goes on depositing at 175 °C in rev-vdW-DF2. Only bare C atoms and chains become graphite, so any other fragments can jam the face, and delay that by over 100 K. Near or below the simulated amounts of C*, DFT's layers rebuild the face or react, so their saturation is unsure, and a real face may go on reacting.", "rev-vdW-DF2": 448.0, "optB88-vdW": 423.0}, {"member": "Co(iPr-amd)2", "note": "No temperature can be given in RPBE. As the precursor lands, a ligand already lets go of much of its hold on the metal, so its binding includes that, and its first barriers aren't those of the whole molecule. Whether a search finds such a form is partly chance, and can make similar precursors' binding differ by over 2 eV. The precursor's carbon has no sink in the model's main runs, so any that stays shuts the face, and limits the growth by assumption. A lack of deposition by the precursor alone, or a window's upper end, is therefore no sign that it's stable. In the other limit, if its carbon can also become graphite with no barrier, which may be too easy, the precursor alone first goes on depositing at 375 °C in rev-vdW-DF2. Only bare C atoms and chains become graphite, so any other fragments can jam the face, and delay that by over 100 K. Each functional takes free Co(iPr-amd)2 at its own lowest spin, with 1 unpaired electron in rev-vdW-DF2, but 3 in r²SCAN+rVV10 and 3 in RPBE. On the face they all began from rev-vdW-DF2's spin, so one that favours another may bind it too weakly, by up to several tenths of an eV. Near or below the simulated amounts of C*, DFT's layers rebuild the face or react, so their saturation is unsure, and a real face may go on reacting.", "rev-vdW-DF2": 648.0, "optB88-vdW": 648.0}, {"member": "Co(tmeda)Cl2", "note": "No temperature can be given in rev-vdW-DF2, r²SCAN+rVV10, optB88-vdW and RPBE. The precursor's carbon has no sink in the model's main runs, so any that stays shuts the face, and limits the growth by assumption. A lack of deposition by the precursor alone, or a window's upper end, is therefore no sign that it's stable. In the other limit, if its carbon can also become graphite with no barrier, which may be too easy, the precursor alone still stops up to 650 °C in rev-vdW-DF2. Other residues, or fragments that don't reach bare C, can still shut the face, so that is no sign of stability either."}, {"member": "Co2(CO)8", "note": "Perhaps lower in rev-vdW-DF2, r²SCAN+rVV10, optB88-vdW and RPBE. With no Hubbard U, rev-vdW-DF2 forms CoO from its elements with a static energy of -1.58 eV, 32% less in size than r²SCAN+rVV10's -2.33, so it may miss an oxide. The precursor's carbon has no sink in the model's main runs, so any that stays shuts the face, and limits the growth by assumption. A lack of deposition by the precursor alone, or a window's upper end, is therefore no sign that it's stable. In the other limit, if its carbon can also become graphite with no barrier, which may be too easy, the precursor alone first goes on depositing at 50 °C in rev-vdW-DF2. Only bare C atoms and chains become graphite, so any other fragments can jam the face, and delay that by over 100 K.", "rev-vdW-DF2": 323.0, "r²SCAN+rVV10": 323.0, "optB88-vdW": 323.0, "RPBE": 323.0}, {"member": "CoCp(CO)2", "note": "With shared crowding, 523 K. With no Hubbard U, rev-vdW-DF2 forms CoO from its elements with a static energy of -1.58 eV, 32% less in size than r²SCAN+rVV10's -2.33, so it may miss an oxide. The precursor's carbon has no sink in the model's main runs, so any that stays shuts the face, and limits the growth by assumption. A lack of deposition by the precursor alone, or a window's upper end, is therefore no sign that it's stable. In the other limit, if its carbon can also become graphite with no barrier, which may be too easy, the precursor alone first goes on depositing at 225 °C in rev-vdW-DF2. Only bare C atoms and chains become graphite, so any other fragments can jam the face, and delay that by over 100 K.", "rev-vdW-DF2": 498.0, "r²SCAN+rVV10": 548.0, "optB88-vdW": 548.0, "RPBE": 548.0}, {"member": "CoCp2", "note": "No temperature can be given in RPBE. With shared crowding, 498 K. The precursor's carbon has no sink in the model's main runs, so any that stays shuts the face, and limits the growth by assumption. A lack of deposition by the precursor alone, or a window's upper end, is therefore no sign that it's stable. In the other limit, if its carbon can also become graphite with no barrier, which may be too easy, the precursor alone first goes on depositing at 200 °C in rev-vdW-DF2. Only bare C atoms and chains become graphite, so any other fragments can jam the face, and delay that by over 100 K.", "r²SCAN+rVV10": 523.0, "optB88-vdW": 523.0}]}, {"quantity": "the width of the film's window of self-limited growth up to 400 °C, in K (25 for each temperature in it)", "methods_and_checks": ["Our own mean-field simulations of thermal ALD on one face of the film, every 25 °C from 50 to 650 °C, with rate constants from plane-wave DFT: rev-vdW-DF2's structures and vibrations, and each functional's single points. Doses are 10 Pa of the precursor for 2 s and 100 Pa of each co-reactant for 10 s. optB88-vdW is close kin to rev-vdW-DF2, and RPBE has no dispersion, which can give a molecule a false barrier to landing. The model has only the film's own surface and buries free carbon only where a quantity says so, so it can miss the decomposition that ends a real window. It assumes that by-products never return, so that an uphill cycle can run, that a dose of Si or B limits itself, and that just one layer of a compound film can react in a cycle, and mixes freely. It also assumes that H and a co-reactant's own species don't crowd the precursor's, though in DFT's layers they do. Many windows rest on that, so a note gives rev-vdW-DF2's value with shared crowding where it differs. Each cycle has its own list of steps, whose choice can change a carbon-bearing precursor's growth hundreds of times, and decide whether there is any. A full layer can jam, since a step's products need their whole size in it, which can give a false lack of growth. Growth can be very sensitive to those sizes: making one residue 7% smaller cut one cycle's a hundredfold, and giving fragments that differ only in H their own sizes, in place of one, moved some onsets by over 200 K, in several functionals alike. Growth counts as the film's where it's near its composition, the precursor doesn't go on depositing with its residues, and no one foreign solid stays favoured, with over one atom a nm² of its foreign elements on the face, through all the doses (in unlimited growth, the precursor's) of the last cycle, or of most of the last ones where they swing. One usually is after some dose, so a real film may be impure. Growth doesn't count as self-limited where a longer dose of the precursor, or of a co-reactant with Al or Zn, was found to raise the deposit steeply, to several layers. All four functionals put every checked deposition from a halide, a carbonyl or RuO4 too far uphill, by about half of its enthalpy's mean size, so a lack of growth, or etching, may be false even where they agree. This model missed our pass mark against published processes (70% of each outcome right, and temperatures within 50 K, better than guessing their median and 75% in order). So did an earlier version, whose cases guided its changes. It ran at its own doses, on flat faces, and is fitted to no case, but wasn't built blind to any. Growth counted, self-limited or not, at any temperature that the paper tried, unless one foreign solid stayed favoured. The figures are rev-vdW-DF2's. Its new cases are too few for a pass. Of 6 processes that grew the metal, it grew it in 3, but all of those are just old cases with one more dose. In 6 that grew an oxide or a nitride, it grew no metal, but nothing else either. For 7 precursors, its temperatures of decomposition were a mean 219 K from the published ones (42% of the absolute temperature; +162 K with its sign), or 120 K (23%; +40 K) if their carbon can become graphite, against 85 K for guessing their median. Many of the published ones are only upper bounds, and one is disputed. On the old cases, which are no test of the changes, it grew the metal in 19 of the 24 that did (RPBE in 4, and rev-vdW-DF2 in 2 if every adsorbate crowds every other), and wrongly in 3 of the 11 that didn't. It was off by 78 K (16%; +58 K) in 18 lowest reported temperatures of growth, against 47 K for guessing, and by 267 K (50%; +255 K) in 8 of decomposition, or 126 K (24%; +37 K) with graphite, against 86 K. Temperatures outside 50 to 650 °C count as those ends, and without graphite 9 of the 15 precursors didn't decompose below 650 °C. Most of the processes that grew the metal burn the ligands of Ru, Rh or Ir, and none confirms the model's growth from a chloride, or of a silicide or an aluminide. The model also missed our pass mark on published processes for Co, Cu, Ni, Pt, W and four nitrides, with no silicide or aluminide among them. They were listed beforehand, but the model was then changed after runs on closely related cycles, and a few weren't calculated. In rev-vdW-DF2 it grew the metal in 13 of 15 that did (7 if every adsorbate crowds every other, and 4 in RPBE), though two of those were only a Cu precursor's own decomposition. The count stayed at 13 until more of nitrogen's steps were added, which made it 14, but that came after these results had been seen, so the gain is no test. It grew the metal in just 2 of 12 more that had been set aside as poorer tests. It grew a conducting nitride in 2 of 10 that did, and only from 450 °C. Of 28 that gave an oxide, another nitride or nothing, it wrongly grew the conductor in 11 (4 with that crowding), and nothing in 14. With O₂ or O₃ as the only co-reactant, all 12 processes of Co, Cu, Ni and W really gave oxides, but it gave the metal in 7. It was off by a mean 122 K (23% of the absolute temperature; +89 K with its sign) in 11 lowest reported temperatures of growth, most of all on the nitrides, against 79 K for guessing their median. In 11 temperatures of decomposition, many only bounds and none on Cu or Ni, it was off by 264 K (51%; +264 K), or 135 K (26%; +84 K) with graphite, against 66 K. Those figures count as 650 °C the 2 that didn't grow below that, and the 7 that didn't decompose (1 with graphite)."], "members": [{"member": "Co(CH2CHCH2)(CO)3", "note": "With shared crowding, 150 K. The precursor's own deposition leaves 50 K of rev-vdW-DF2's window if its carbon can also become graphite with no barrier. The model keeps such atoms on top, for another dose to remove, so a real film may be less pure, or that solid. With no Hubbard U, rev-vdW-DF2 forms CoO from its elements with a static energy of -1.58 eV, 32% less in size than r²SCAN+rVV10's -2.33, so it may miss an oxide. The precursor's carbon has no sink in the model's main runs, so any that stays shuts the face, and limits the growth by assumption. A lack of deposition by the precursor alone, or a window's upper end, is therefore no sign that it's stable. In the other limit, if its carbon can also become graphite with no barrier, which may be too easy, the precursor alone first goes on depositing at 100 °C in rev-vdW-DF2. Only bare C atoms and chains become graphite, so any other fragments can jam the face, and delay that by over 100 K. CoO leaves as fast as its vapour pressure in the model allows at 650 °C in RPBE. That rate is an upper bound, and the pressure can be several powers of ten off, so any etching, onset or end of growth there is unsure. Near or below the simulated amounts of C*, DFT's layers rebuild the face or react, so their saturation is unsure, and a real face may go on reacting.", "rev-vdW-DF2": 350.0, "r²SCAN+rVV10": 150.0, "optB88-vdW": 325.0, "RPBE": 300.0}, {"member": "Co(CO)3(NO)", "note": "With shared crowding, 0 K. At 225 °C rev-vdW-DF2 favours solid CoN (which is unstable to its elements at 300 °C, and so stands for an impure film) after Co(CO)3(NO), by 0.22 eV an atom; and Co3O4 after O2, by 0.78 eV an atom. The model keeps such atoms on top, for another dose to remove, so a real film may be less pure, or that solid. With no Hubbard U, rev-vdW-DF2 forms CoO from its elements with a static energy of -1.58 eV, 32% less in size than r²SCAN+rVV10's -2.33, so it may miss an oxide. At 300 to 400 °C in RPBE the deposit rises in step with the precursor's dose, though the precursor alone deposits almost nothing. That run has only the shared steps, and may crowd the precursor's own O, N or Si differently, so either result may be false. The precursor's carbon has no sink in the model's main runs, so any that stays shuts the face, and limits the growth by assumption. A lack of deposition by the precursor alone, or a window's upper end, is therefore no sign that it's stable. In the other limit, if its carbon can also become graphite with no barrier, which may be too easy, the precursor alone first goes on depositing at 225 °C in rev-vdW-DF2. Only bare C atoms and chains become graphite, so any other fragments can jam the face, and delay that by over 100 K. CoO leaves as fast as its vapour pressure in the model allows at 650 °C in RPBE. That rate is an upper bound, and the pressure can be several powers of ten off, so any etching, onset or end of growth there is unsure.", "rev-vdW-DF2": 100.0, "r²SCAN+rVV10": 125.0, "optB88-vdW": 50.0, "RPBE": 125.0}, {"member": "Co(EtCp)2", "note": "With shared crowding, 125 K. The precursor's own deposition leaves 50 K of rev-vdW-DF2's window if its carbon can also become graphite with no barrier. The model keeps such atoms on top, for another dose to remove, so a real film may be less pure, or that solid. With no Hubbard U, rev-vdW-DF2 forms CoO from its elements with a static energy of -1.58 eV, 32% less in size than r²SCAN+rVV10's -2.33, so it may miss an oxide. The precursor's carbon has no sink in the model's main runs, so any that stays shuts the face, and limits the growth by assumption. A lack of deposition by the precursor alone, or a window's upper end, is therefore no sign that it's stable. In the other limit, if its carbon can also become graphite with no barrier, which may be too easy, the precursor alone first goes on depositing at 200 °C in rev-vdW-DF2. Only bare C atoms and chains become graphite, so any other fragments can jam the face, and delay that by over 100 K. CoO leaves as fast as its vapour pressure in the model allows at 650 °C in RPBE. That rate is an upper bound, and the pressure can be several powers of ten off, so any etching, onset or end of growth there is unsure. Near or below the simulated amounts of C*, DFT's layers rebuild the face or react, so their saturation is unsure, and a real face may go on reacting.", "RPBE": 0.0}, {"member": "Co(Me-amd)2", "note": "With shared crowding, 125 K. The precursor's own deposition leaves 0 K of rev-vdW-DF2's window if its carbon can also become graphite with no barrier. At 325 °C rev-vdW-DF2 favours solid C after Co(Me-amd)2, by 0.78 eV an atom; and Co3O4 after O2, by 0.71 eV an atom. The model keeps such atoms on top, for another dose to remove, so a real film may be less pure, or that solid. Its outcome depends on steps whose tops weren't found. With no Hubbard U, rev-vdW-DF2 forms CoO from its elements with a static energy of -1.58 eV, 32% less in size than r²SCAN+rVV10's -2.33, so it may miss an oxide. The precursor's carbon has no sink in the model's main runs, so any that stays shuts the face, and limits the growth by assumption. A lack of deposition by the precursor alone, or a window's upper end, is therefore no sign that it's stable. Only bare C atoms and chains become graphite, so any other fragments can jam the face, and delay that by over 100 K. CoO leaves as fast as its vapour pressure in the model allows at 650 °C in RPBE. That rate is an upper bound, and the pressure can be several powers of ten off, so any etching, onset or end of growth there is unsure. Each functional takes free Co(Me-amd)2 at its own lowest spin, with 1 unpaired electron in rev-vdW-DF2, but 3 in r²SCAN+rVV10. On the face they all began from rev-vdW-DF2's spin, so one that favours another may bind it too weakly, by up to several tenths of an eV. Near or below the simulated amounts of C*, DFT's layers rebuild the face or react, so their saturation is unsure, and a real face may go on reacting.", "rev-vdW-DF2": 175.0, "r²SCAN+rVV10": 200.0, "optB88-vdW": 200.0, "RPBE": 0.0}, {"member": "Co(acac)2", "note": "With shared crowding, 150 K. The precursor's own deposition leaves 50 K of rev-vdW-DF2's window if its carbon can also become graphite with no barrier. The model keeps such atoms on top, for another dose to remove, so a real film may be less pure, or that solid. With no Hubbard U, rev-vdW-DF2 forms CoO from its elements with a static energy of -1.58 eV, 32% less in size than r²SCAN+rVV10's -2.33, so it may miss an oxide. The precursor's carbon has no sink in the model's main runs, so any that stays shuts the face, and limits the growth by assumption. A lack of deposition by the precursor alone, or a window's upper end, is therefore no sign that it's stable. In the other limit, if its carbon can also become graphite with no barrier, which may be too easy, the precursor alone first goes on depositing at 150 °C in rev-vdW-DF2. Only bare C atoms and chains become graphite, so any other fragments can jam the face, and delay that by over 100 K. CoO leaves as fast as its vapour pressure in the model allows at 650 °C in RPBE. That rate is an upper bound, and the pressure can be several powers of ten off, so any etching, onset or end of growth there is unsure. Each functional takes free Co(acac)2 at its own lowest spin, with 1 unpaired electron in rev-vdW-DF2, but 3 in r²SCAN+rVV10. On the face they all began from rev-vdW-DF2's spin, so one that favours another may bind it too weakly, by up to several tenths of an eV. Near or below the simulated amounts of C*, DFT's layers rebuild the face or react, so their saturation is unsure, and a real face may go on reacting.", "rev-vdW-DF2": 300.0, "RPBE": 0.0}, {"member": "Co(acac)3", "note": "With shared crowding, 150 K. The precursor's own deposition leaves 50 K of rev-vdW-DF2's window if its carbon can also become graphite with no barrier. The model keeps such atoms on top, for another dose to remove, so a real film may be less pure, or that solid. With no Hubbard U, rev-vdW-DF2 forms CoO from its elements with a static energy of -1.58 eV, 32% less in size than r²SCAN+rVV10's -2.33, so it may miss an oxide. As the precursor lands, a ligand already lets go of much of its hold on the metal, so its binding includes that, and its first barriers aren't those of the whole molecule. Whether a search finds such a form is partly chance, and can make similar precursors' binding differ by over 2 eV. The precursor's carbon has no sink in the model's main runs, so any that stays shuts the face, and limits the growth by assumption. A lack of deposition by the precursor alone, or a window's upper end, is therefore no sign that it's stable. In the other limit, if its carbon can also become graphite with no barrier, which may be too easy, the precursor alone first goes on depositing at 175 °C in rev-vdW-DF2. Only bare C atoms and chains become graphite, so any other fragments can jam the face, and delay that by over 100 K. CoO leaves as fast as its vapour pressure in the model allows at 650 °C in RPBE. That rate is an upper bound, and the pressure can be several powers of ten off, so any etching, onset or end of growth there is unsure. Near or below the simulated amounts of C*, DFT's layers rebuild the face or react, so their saturation is unsure, and a real face may go on reacting.", "rev-vdW-DF2": 300.0, "RPBE": 0.0}, {"member": "Co(iPr-amd)2", "note": "With shared crowding, 150 K. The precursor's own deposition leaves 50 K of rev-vdW-DF2's window if its carbon can also become graphite with no barrier. At 375 °C rev-vdW-DF2 favours solid C after Co(iPr-amd)2, by 0.70 eV an atom; and Co3O4 after O2, by 0.67 eV an atom. The model keeps such atoms on top, for another dose to remove, so a real film may be less pure, or that solid. With no Hubbard U, rev-vdW-DF2 forms CoO from its elements with a static energy of -1.58 eV, 32% less in size than r²SCAN+rVV10's -2.33, so it may miss an oxide. As the precursor lands, a ligand already lets go of much of its hold on the metal, so its binding includes that, and its first barriers aren't those of the whole molecule. Whether a search finds such a form is partly chance, and can make similar precursors' binding differ by over 2 eV. The precursor's carbon has no sink in the model's main runs, so any that stays shuts the face, and limits the growth by assumption. A lack of deposition by the precursor alone, or a window's upper end, is therefore no sign that it's stable. In the other limit, if its carbon can also become graphite with no barrier, which may be too easy, the precursor alone first goes on depositing at 375 °C in rev-vdW-DF2. Only bare C atoms and chains become graphite, so any other fragments can jam the face, and delay that by over 100 K. CoO leaves as fast as its vapour pressure in the model allows at 650 °C in RPBE. That rate is an upper bound, and the pressure can be several powers of ten off, so any etching, onset or end of growth there is unsure. Each functional takes free Co(iPr-amd)2 at its own lowest spin, with 1 unpaired electron in rev-vdW-DF2, but 3 in r²SCAN+rVV10 and 3 in RPBE. On the face they all began from rev-vdW-DF2's spin, so one that favours another may bind it too weakly, by up to several tenths of an eV. Near or below the simulated amounts of C*, DFT's layers rebuild the face or react, so their saturation is unsure, and a real face may go on reacting.", "rev-vdW-DF2": 100.0, "r²SCAN+rVV10": 225.0, "optB88-vdW": 125.0, "RPBE": 0.0}, {"member": "Co(tmeda)Cl2", "note": "With shared crowding, 150 K. At 325 °C rev-vdW-DF2 favours solid Co3O4 after O2, by 0.71 eV an atom. The model keeps such atoms on top, for another dose to remove, so a real film may be less pure, or that solid. With no Hubbard U, rev-vdW-DF2 forms CoO from its elements with a static energy of -1.58 eV, 32% less in size than r²SCAN+rVV10's -2.33, so it may miss an oxide. The precursor's carbon has no sink in the model's main runs, so any that stays shuts the face, and limits the growth by assumption. A lack of deposition by the precursor alone, or a window's upper end, is therefore no sign that it's stable. In the other limit, if its carbon can also become graphite with no barrier, which may be too easy, the precursor alone still stops up to 650 °C in rev-vdW-DF2. Other residues, or fragments that don't reach bare C, can still shut the face, so that is no sign of stability either. CoO leaves as fast as its vapour pressure in the model allows at 650 °C in RPBE. That rate is an upper bound, and the pressure can be several powers of ten off, so any etching, onset or end of growth there is unsure.", "rev-vdW-DF2": 200.0, "r²SCAN+rVV10": 175.0, "optB88-vdW": 200.0, "RPBE": 75.0}, {"member": "Co2(CO)8", "note": "With shared crowding, 0 K. At 50 °C rev-vdW-DF2 favours solid Co3O4 after O2, by 0.91 eV an atom; and Co3O4 after H2, by 0.75 eV an atom. The model keeps such atoms on top, for another dose to remove, so a real film may be less pure, or that solid. With no Hubbard U, rev-vdW-DF2 forms CoO from its elements with a static energy of -1.58 eV, 32% less in size than r²SCAN+rVV10's -2.33, so it may miss an oxide. The precursor's carbon has no sink in the model's main runs, so any that stays shuts the face, and limits the growth by assumption. A lack of deposition by the precursor alone, or a window's upper end, is therefore no sign that it's stable. In the other limit, if its carbon can also become graphite with no barrier, which may be too easy, the precursor alone first goes on depositing at 50 °C in rev-vdW-DF2. Only bare C atoms and chains become graphite, so any other fragments can jam the face, and delay that by over 100 K. CoO leaves as fast as its vapour pressure in the model allows at 650 °C in RPBE. That rate is an upper bound, and the pressure can be several powers of ten off, so any etching, onset or end of growth there is unsure.", "r²SCAN+rVV10": 0.0, "RPBE": 0.0}, {"member": "CoCl2", "note": "With shared crowding, 75 K. At 225 °C rev-vdW-DF2 favours solid CoCl2 after CoCl2, by 0.03 eV an atom; and Co3O4 after O2, by 0.78 eV an atom. The model keeps such atoms on top, for another dose to remove, so a real film may be less pure, or that solid. For this halide the functionals may err downhill. rev-vdW-DF2's enthalpy of 1/2 [CoCl2]2(g) → Co(s) + Cl2(g) at 25 °C is 0.99 eV, 40% under ωB97M-V's 1.66 (which uses the metal's measured sublimation), and optB88-vdW's is near it. So their growth, above all by the precursor alone, may be false or begin too cold. With no Hubbard U, rev-vdW-DF2 forms CoO from its elements with a static energy of -1.58 eV, 32% less in size than r²SCAN+rVV10's -2.33, so it may miss an oxide. CoO leaves as fast as its vapour pressure in the model allows at 650 °C in RPBE. That rate is an upper bound, and the pressure can be several powers of ten off, so any etching, onset or end of growth there is unsure. In rev-vdW-DF2 CoCl2's dose is over 10,000 times its vapour pressure at 50 to 225 °C, so it would probably just condense there. The model doesn't let it, so any growth there may be false.", "r²SCAN+rVV10": 325.0, "RPBE": 225.0}, {"member": "CoCp(CO)2", "note": "With shared crowding, 125 K. The precursor's own deposition leaves 25 K of rev-vdW-DF2's window if its carbon can also become graphite with no barrier. At 300 °C rev-vdW-DF2 favours solid C after CoCp(CO)2, by 1.13 eV an atom; and Co3O4 after O2, by 0.73 eV an atom. The model keeps such atoms on top, for another dose to remove, so a real film may be less pure, or that solid. With no Hubbard U, rev-vdW-DF2 forms CoO from its elements with a static energy of -1.58 eV, 32% less in size than r²SCAN+rVV10's -2.33, so it may miss an oxide. The precursor's carbon has no sink in the model's main runs, so any that stays shuts the face, and limits the growth by assumption. A lack of deposition by the precursor alone, or a window's upper end, is therefore no sign that it's stable. In the other limit, if its carbon can also become graphite with no barrier, which may be too easy, the precursor alone first goes on depositing at 225 °C in rev-vdW-DF2. Only bare C atoms and chains become graphite, so any other fragments can jam the face, and delay that by over 100 K. CoO leaves as fast as its vapour pressure in the model allows at 650 °C in RPBE. That rate is an upper bound, and the pressure can be several powers of ten off, so any etching, onset or end of growth there is unsure. At 175 °C in rev-vdW-DF2; 200 °C in r²SCAN+rVV10 the cycles don't settle, but swing, and their mean is given. Such swings need the model's uniform layer, and may not be real.", "rev-vdW-DF2": 225.0, "r²SCAN+rVV10": 225.0, "optB88-vdW": 200.0, "RPBE": 150.0}, {"member": "CoCp2", "note": "With shared crowding, 125 K. The precursor's own deposition leaves 0 K of rev-vdW-DF2's window if its carbon can also become graphite with no barrier. At 300 °C rev-vdW-DF2 favours solid C after CoCp2, by 0.90 eV an atom; and Co3O4 after O2, by 0.73 eV an atom. The model keeps such atoms on top, for another dose to remove, so a real film may be less pure, or that solid. With no Hubbard U, rev-vdW-DF2 forms CoO from its elements with a static energy of -1.58 eV, 32% less in size than r²SCAN+rVV10's -2.33, so it may miss an oxide. The precursor's carbon has no sink in the model's main runs, so any that stays shuts the face, and limits the growth by assumption. A lack of deposition by the precursor alone, or a window's upper end, is therefore no sign that it's stable. In the other limit, if its carbon can also become graphite with no barrier, which may be too easy, the precursor alone first goes on depositing at 200 °C in rev-vdW-DF2. Only bare C atoms and chains become graphite, so any other fragments can jam the face, and delay that by over 100 K. CoO leaves as fast as its vapour pressure in the model allows at 650 °C in RPBE. That rate is an upper bound, and the pressure can be several powers of ten off, so any etching, onset or end of growth there is unsure. At 150 °C in rev-vdW-DF2; 175 °C in optB88-vdW the cycles don't settle, but swing, and their mean is given. Such swings need the model's uniform layer, and may not be real.", "rev-vdW-DF2": 225.0, "optB88-vdW": 200.0, "RPBE": 0.0}, {"member": "CoH(PF3)4", "note": "With no Hubbard U, rev-vdW-DF2 forms CoO from its elements with a static energy of -1.58 eV, 32% less in size than r²SCAN+rVV10's -2.33, so it may miss an oxide. CoO leaves as fast as its vapour pressure in the model allows at 650 °C in RPBE. That rate is an upper bound, and the pressure can be several powers of ten off, so any etching, onset or end of growth there is unsure. Growth counts as self-limited at 500 to 600 °C in rev-vdW-DF2, though it's unlimited at a lower temperature. Only thresholds tell the two apart, so it may still rise in step with the dose. ", "rev-vdW-DF2": 0.0, "r²SCAN+rVV10": 100.0, "optB88-vdW": 0.0, "RPBE": 0.0}]}]}